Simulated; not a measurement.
{"formula": "Mn2P", "space_group": "P4/nmm", "property": "magnetocrystalline anisotropy and orbital moments", "method": {"name": "r²SCAN with spin–orbit coupling, in the projected form, by second variation, summed by tetrahedra", "program": "dft", "known_error": "On 20 ferromagnetic metals in our tests, given their measured structures and orders, it had the measured easy direction for 16 and the anisotropy constant within a factor of two for 10, but another order can reverse its sign. r²SCAN has no unique form for spins that can tilt. On 60 random magnets with small cells, in the DFT code but with smearing, older PAW data and coarser k-meshes, the spin–orbit part in its multicollinear form, which we trust less, differed from the projected form's by a median of 21%, and had the other sign for 6. In the projected form, second variation came within 10% of self-consistent runs for 56 of the 58 of those that had both."}, "notes": ["The anisotropy is for 0 K, and includes the dipolar energy. We haven't tested the orbital moments against measurements.", "The remaining notes are on the crystal's structure and ground state.", "r²SCAN can give a metal moments that are too large, or that the real one lacks, and can choose the wrong order.", "r²SCAN's large moments on Mn made several metals' volumes over 5% too large in our tests."], "structure": {"origin_choice": 2, "cell": {"a": 3.575, "c": 5.98}, "sites": [["Mn", "2a", 0.75, 0.25, 0], ["Mn", "2c", 0.25, 0.25, 0.3511], ["P", "2c", 0.25, 0.25, 0.7426]], "relaxed_in": "r²SCAN", "starting_structure": "a guess, made by putting other elements into a known structure and scaling its cell"}, "values": {"anisotropy_constant_MJ_per_m3": -0.5, "anisotropy_energy_meV_per_magnetic_atom": -0.059, "easy_plane_at_right_angles_to": "c", "direction_is_clear_of_the_k_point_error": true, "orbital_moments_μB": {"spins along c": {"Mn1": 0.017, "Mn2": 0.012}, "spins along a": {"Mn1": 0.018, "Mn2": 0.012}}}, "ground_state": {"method": "r²SCAN", "program": "dft", "energy_above_hull_meV_per_atom": 0, "magnetic_order": "antiferromagnetic"}, "notes_on_the_results": {"notes": ["In the calculated order, spins are parallel out to 2.53 Å, and opposed in all of the Mn1–Mn2 pairs at 2.76 Å and in all of the Mn2–Mn2 pairs at 3.09 Å. An element's sites are numbered as they come in the structure. The real crystal's pattern can be another.", "Spin–orbit coupling is added to the collinear state by second variation. In r²SCAN the spin moments within atomic spheres are Mn1 ±2.04, Mn2 ±3.46, P ±0.08 μB.", "The spins lie in the plane at right angles to c. Along c they cost 0.059 meV per magnetic atom more, so K = −0.50 MJ/m³, to within about 0.01 from the k-points and how they are summed.", "In meV per magnetic atom, the energy along a less that along c is made of +0.008 from spin–orbit coupling in second variation with smearing, +0.002 from removing the smearing and −0.070 from the dipolar fields between the atoms (without a sample's shape). Half the change in each element's spin–orbit energy is Mn +0.011, P −0.004. That splits what two elements cause together equally between them, and would add up to the first part if second order were exact.", "Orbital moments are means over a site's atoms, projected on orthogonalised (Löwdin) atomic orbitals, in second variation, and positive where parallel to the atom's spin.", "The dipolar part is summed over the spin density of the run without spin–orbit coupling. It leaves out each atom's field on itself, taking an atom to be all the points that lie nearest to it.", "In its projected form, r²SCAN sees the spin density only along the direction that is being tested, so a tilt of the spins away from that direction has no exchange field.", "The finest k-mesh has 2,304 points. The directions' energies are summed on it by tetrahedra, which have no smearing but converge more slowly with the k-mesh. The density, the spin and orbital moments and the elements' shares have a Gaussian smearing of 0.1 eV. The PAW data and the cutoff, of 528 eV, are the defaults of the DFT code."]}, "run_times": {"this_property": ["r²SCAN single point (12 atoms, 288 k-points, spin-polarised): 16 s on 4 vCPUs (Intel Xeon).", "NumPy and SciPy, dipolar sum over the spin density: 5 s on 4 vCPUs (Intel Xeon).", "r²SCAN single point with force-theorem magnetic anisotropy, continued from the converged state (12 atoms, 288 k-points, 2,304-point k-mesh for the non-self-consistent bands, spin-polarised): 4.3 min on 4 vCPUs (Intel Xeon).", "Together these used 19 vCPU-minutes."]}}